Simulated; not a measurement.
{"material": "Pca2₁ HfO₂(100) on F-43m BAs(110)", "family": "junctions of semiconductors and insulators", "design": {"substrate": "BAs", "film": "HfO2 Pca2_1", "fit": 1}, "method": "One abrupt interface between two stoichiometric slabs in vacuum, at 0 K, with the film strained to the substrate. Indices are on the axes of each space group's standard setting. Each crystal was relaxed beforehand in r²SCAN+rVV10 in VASP. The learned potential PET-MAD ranked its faces and endings, and with D3 chose the arrangement, and but for magnetic metals and some other magnets set the film's thinning and inner displacements and each slab's far face, which DFT holds as they are. r²SCAN+rVV10 in our DFT code (PAW, 480 eV, dipole correction) relaxed up to 6 Å on each side of the interface, and the same atoms of each slab alone, for up to three pairs of endings. The values are those of the pair with the highest work of separation less the cost of its two cuts, which is the potential's less what the bare slabs gain in DFT. Band edges are those of the unstrained bulk crystals in HSE06, plus any spin–orbit shift from r²SCAN in VASP, lined up by the atoms' potentials in each slab's middle, and followed to the interface along any field there.", "check_against_measurements": {"summary": "The valence offsets were compared with published measurements on 103 pairs, whatever face was measured, and the conduction offsets on 40, many of them derived from measured gaps. They were 0.91 and 0.93 eV off (root mean square). Half of the valence offsets were within 0.38 eV, but 19 missed by over 1 eV, and the worst by 3.9 eV. Sorted afterwards, those with a face that is said to be made neutral by a partly filled plane, or with a warning of a field, did no better than predicting no change, and those with a gap of over 6 eV were about 1.2 eV off. The work and the dipole are unchecked. About a fifth of the library was added after this comparison: most of its magnets, ordered alloys and semimetals, every crystal of over 24 atoms, and those with Pr, Nd or a noble gas.", "properties": {"valence offset": {"bar": "missed, with a mean error in a change of 0.92 eV, against a bar of 0.35 and 1.76 for predicting no change", "least_change_taken_as_resolved": "0.95 eV"}, "conduction offset": {"bar": "missed, with a mean error in a change of 0.70 eV, against a bar of 0.35 and 1.42 for predicting no change", "least_change_taken_as_resolved": "0.95 eV"}}}, "known_limit": "Our DFT code often warns that a k-mesh, which is shifted off Γ, lacks the crystal's symmetry. For 107 bulk crystals with that warning, the HSE06 gaps were within 0.1 eV of VASP's. Its effect on the slabs is untested.", "warnings": ["Nothing tests how far the two crystals would react in time, or whether this interface could be grown. Other faces, endings or oxygen contents can give very different values."], "caution": "Some of these results are doubtful; see the notes after them.", "substrate": {"formula": "BAs", "space_group": "F-43m", "lattice_lengths_A": [4.78, 4.78, 4.78], "face": "(110)", "cells_in_the_ending": 1, "outer_planes_before_relaxing": "BAs, BAs at 1.7 Å", "on_the_relaxed_bare_face": "each element's outermost atom lies at a depth of 0.0 Å for As and 0.5 Å for B", "hse06_gap_eV": 1.75, "r2scan_rvv10_gap_without_spin_orbit_coupling_eV": 1.34, "spin_orbit_coupling_included": true, "bare_ionisation_energy_eV": 5.45, "bare_electron_affinity_eV": 3.7}, "film": {"formula": "HfO2", "space_group": "Pca2_1", "lattice_lengths_A": [5.223, 5.015, 5.037], "face": "(100)", "cells_in_the_ending": 1, "outer_planes_before_relaxing": "O, O at 0.5 Å, Hf at 1.1 Å, Hf at 1.4 Å (the cut goes through a plane of O₂, and leaves it partly filled, with O)", "on_the_relaxed_bare_face": "each element's outermost atom lies at a depth of 0.0 Å for O and 0.9 Å for Hf", "note": "The lattice lengths are the unstrained crystal's, and the bare levels the strained film's.", "hse06_gap_eV": 6.04, "r2scan_rvv10_gap_without_spin_orbit_coupling_eV": 4.95, "spin_orbit_coupling_included": true, "bare_ionisation_energy_eV": 8.8, "bare_electron_affinity_eV": 2.76}, "fit": "2 cells of HfO₂(100) on 3 of BAs(110), with [010] along [001], in 48.5 Å² and 168 atoms; the film is strained by +0.7% and −4.7% in the plane and +2.1% along its normal", "values": {"valence_offset_eV": -3.81, "conduction_offset_eV": 0.48, "work_of_separation_J_per_m2": 0.9, "shortest_distance_across_A": 1.44, "interface_dipole_eV": -0.46, "alignment": "straddling (type I), with the lower conduction edge in BAs and the higher valence edge in BAs"}, "standard_errors": {}, "definitions": {"valence_offset_eV": "The film's valence edge less the substrate's.", "conduction_offset_eV": "The film's conduction edge less the substrate's.", "work_of_separation_J_per_m2": "The energy to part the interface into two relaxed slabs, with the film still strained.", "shortest_distance_across_A": "The shortest distance between an atom of the substrate and one of the film.", "interface_dipole_eV": "How far joining raises the film's levels against the substrate's, from where a common vacuum level puts them."}, "search": ["the learned potential PET-MAD, with D3's dispersion, relaxed 32 placings, and has a work of separation of 0.96 J/m² for this one", "BAs ends, before relaxing and in one cell of its face, in BAs, BAs at 1.7 Å", "HfO₂ ends, before relaxing and in one cell of its face, in O, O at 0.5 Å, Hf at 1.1 Å, Hf at 1.4 Å (the cut goes through a plane of O₂, and leaves it partly filled, with O)"], "other_endings": [], "bonding": "shortest distance across 1.44 Å (O–B, the film's atom first); contacts within 1.17 times their covalent radii and 0.7 Å of both atoms' shortest: O–B 4.1 per nm² at 1.44–1.47 Å, O–As 2.1 per nm² at 1.87 Å, Hf–B 4.1 per nm² at 2.47–2.84 Å, Hf–As 6.2 per nm² at 2.70–3.42 Å", "structure": {"cell_A": [[0.0, 4.78, 0.0], [-10.141, 0.0, 0.0], [0.0, 0.0, 56.0]], "symbols": "B As B As B As B As B As B As B As B As B As B As B As B As B As B As B As B As B As B As B As B As B As B As B As B As B As B As B As B As B As B As B As B As B As B As B As B As B As B As B As B As B As B As O O Hf Hf O O O O Hf Hf O O O O Hf Hf O O O O Hf Hf O O O O Hf Hf O O O O Hf Hf O O O O Hf Hf O O O O Hf Hf O O O O Hf Hf O O O O Hf Hf O O O O Hf Hf O O O O Hf Hf O O O O Hf Hf O O O O Hf Hf O O", "substrate_atoms": 84, "positions_from_the_learned_potential_A": [[-5.07, 2.12, 7.62], [-6.76, 1.12, 7.1], [-6.76, 4.78, 8.92], [-5.07, 3.61, 8.94], [-5.07, 2.38, 10.64], [-6.76, 1.19, 10.62], [-6.76, 0.0, 12.32], [-5.07, 3.59, 12.32], [-5.07, 2.39, 14.01], [-6.76, 1.2, 14.01], [-6.76, 0.0, 15.7], [-5.07, 3.59, 15.7], [-5.07, 2.39, 17.39], [-6.76, 1.2, 17.39], [-6.76, 4.78, 19.08], [-5.07, 3.59, 19.08], [-5.07, 2.39, 20.77], [-6.76, 1.2, 20.77], [-6.76, 0.0, 22.46], [-5.07, 3.59, 22.46], [-5.07, 2.39, 24.15], [-6.76, 1.2, 24.15], [-6.76, 0.01, 25.85], [-5.07, 3.59, 25.82], [-5.05, 2.37, 27.46], [-6.74, 1.23, 27.53], [-6.68, 0.01, 29.23], [-5.06, 3.48, 29.18], [-1.69, 2.12, 7.62], [-3.38, 1.12, 7.1], [-3.38, 4.78, 8.92], [-1.69, 3.61, 8.94], [-1.69, 2.38, 10.64], [-3.38, 1.19, 10.62], [-3.38, 0.0, 12.32], [-1.69, 3.59, 12.32], [-1.69, 2.39, 14.01], [-3.38, 1.2, 14.01], [-3.38, 0.0, 15.7], [-1.69, 3.59, 15.7], [-1.69, 2.39, 17.39], [-3.38, 1.2, 17.39], [-3.38, 4.78, 19.08], [-1.69, 3.59, 19.08], [-1.69, 2.39, 20.77], [-3.38, 1.2, 20.77], [-3.38, 0.0, 22.46], [-1.69, 3.59, 22.46], [-1.69, 2.39, 24.15], [-3.38, 1.2, 24.15], [-3.38, 4.76, 25.83], [-1.7, 3.58, 25.82], [-1.73, 2.34, 27.47], [-3.4, 1.14, 27.55], [-3.39, 4.73, 29.24], [-1.7, 3.56, 29.05], [-8.45, 2.12, 7.62], [-0.0, 1.12, 7.1], [-0.0, 4.78, 8.92], [-8.45, 3.61, 8.94], [-8.45, 2.38, 10.64], [-10.14, 1.19, 10.62], [0.0, 0.0, 12.32], [-8.45, 3.59, 12.32], [-8.45, 2.39, 14.01], [0.0, 1.2, 14.01], [0.0, 0.0, 15.7], [-8.45, 3.59, 15.7], [-8.45, 2.39, 17.39], [0.0, 1.2, 17.39], [0.0, 4.78, 19.08], [-8.45, 3.59, 19.08], [-8.45, 2.39, 20.77], [0.0, 1.2, 20.77], [0.0, 0.0, 22.46], [-8.45, 3.59, 22.46], [-8.45, 2.39, 24.15], [0.0, 1.2, 24.15], [-0.0, 4.78, 25.84], [-8.45, 3.6, 25.82], [-8.44, 2.4, 27.5], [-10.14, 1.23, 27.5], [-0.14, 0.03, 29.18], [-8.47, 3.73, 29.05], [-0.55, 2.82, 48.9], [-3.3, 0.39, 48.72], [-1.89, 3.95, 47.99], [-4.48, 1.65, 47.72], [-1.02, 0.63, 47.06], [-3.1, 2.9, 46.79], [-0.57, 2.91, 46.26], [-3.62, 0.65, 45.9], [-1.9, 1.68, 45.33], [-4.46, 3.91, 44.93], [-1.18, 0.07, 44.4], [-3.15, 2.59, 43.95], [-0.62, 2.58, 43.65], [-3.77, 0.04, 43.13], [-1.9, 3.9, 42.64], [-4.43, 1.71, 42.25], [-1.22, 0.77, 41.74], [-3.14, 3.02, 41.19], [-0.6, 3.02, 41.03], [-3.76, 0.77, 40.47], [-1.9, 1.71, 39.97], [-4.43, 3.9, 39.58], [-1.24, 0.04, 39.09], [-3.15, 2.57, 38.53], [-0.61, 2.57, 38.36], [-3.77, 0.04, 37.8], [-1.9, 3.9, 37.3], [-4.43, 1.71, 36.91], [-1.22, 0.77, 36.41], [-3.16, 3.01, 35.94], [-0.6, 3.05, 35.54], [-3.76, 0.79, 35.04], [-1.95, 1.69, 34.68], [-4.39, 3.85, 34.2], [-0.87, 0.64, 33.31], [-2.63, 3.17, 33.55], [-0.39, 3.16, 32.48], [-3.92, 0.04, 32.33], [-2.06, 4.09, 31.7], [-4.47, 1.39, 31.01], [-0.45, 0.6, 30.49], [-2.86, 2.34, 31.23], [-5.62, 2.82, 48.9], [-8.37, 0.39, 48.72], [-6.96, 3.95, 47.99], [-9.55, 1.65, 47.72], [-6.09, 0.63, 47.06], [-8.17, 2.9, 46.79], [-5.64, 2.91, 46.26], [-8.69, 0.65, 45.9], [-6.97, 1.68, 45.33], [-9.53, 3.91, 44.93], [-6.25, 0.07, 44.4], [-8.22, 2.59, 43.95], [-5.69, 2.58, 43.65], [-8.84, 0.04, 43.13], [-6.97, 3.9, 42.64], [-9.5, 1.71, 42.25], [-6.29, 0.77, 41.74], [-8.21, 3.02, 41.19], [-5.67, 3.02, 41.03], [-8.83, 0.77, 40.47], [-6.97, 1.71, 39.97], [-9.5, 3.9, 39.58], [-6.31, 0.04, 39.09], [-8.22, 2.57, 38.53], [-5.68, 2.57, 38.36], [-8.84, 0.04, 37.8], [-6.97, 3.9, 37.3], [-9.5, 1.71, 36.91], [-6.29, 0.77, 36.41], [-8.2, 3.01, 35.85], [-5.66, 3.0, 35.61], [-8.78, 0.75, 35.14], [-6.94, 1.66, 34.65], [-9.48, 3.97, 34.17], [-6.21, 0.03, 33.67], [-8.13, 2.64, 33.26], [-5.5, 2.5, 32.76], [-8.5, 0.16, 32.52], [-6.87, 3.82, 32.01], [-9.52, 1.65, 31.78], [-6.51, 0.56, 30.59], [-8.25, 2.81, 30.63]], "relaxed_positions_A": [[-5.07, 2.12, 7.62], [-6.76, 1.12, 7.1], [-6.76, 4.78, 8.92], [-5.07, 3.61, 8.94], [-5.07, 2.38, 10.64], [-6.76, 1.19, 10.62], [-6.76, 0.0, 12.32], [-5.07, 3.59, 12.32], [-5.07, 2.39, 14.01], [-6.76, 1.2, 14.01], [-6.76, 0.0, 15.7], [-5.07, 3.59, 15.7], [-5.07, 2.39, 17.39], [-6.76, 1.2, 17.39], [-6.76, 4.78, 19.08], [-5.07, 3.59, 19.08], [-5.07, 2.39, 20.77], [-6.76, 1.2, 20.77], [-6.76, 0.0, 22.46], [-5.07, 3.59, 22.46], [-5.07, 2.39, 24.15], [-6.76, 1.2, 24.15], [-6.76, 0.01, 25.85], [-5.07, 3.58, 25.82], [-5.05, 2.37, 27.47], [-6.74, 1.22, 27.54], [-6.66, 0.01, 29.27], [-5.05, 3.48, 29.18], [-1.69, 2.12, 7.62], [-3.38, 1.12, 7.1], [-3.38, 4.78, 8.92], [-1.69, 3.61, 8.94], [-1.69, 2.38, 10.64], [-3.38, 1.19, 10.62], [-3.38, 0.0, 12.32], [-1.69, 3.59, 12.32], [-1.69, 2.39, 14.01], [-3.38, 1.2, 14.01], [-3.38, 0.0, 15.7], [-1.69, 3.59, 15.7], [-1.69, 2.39, 17.39], [-3.38, 1.2, 17.39], [-3.38, 4.78, 19.08], [-1.69, 3.59, 19.08], [-1.69, 2.39, 20.77], [-3.38, 1.2, 20.77], [-3.38, 0.0, 22.46], [-1.69, 3.59, 22.46], [-1.69, 2.39, 24.15], [-3.38, 1.2, 24.15], [-3.38, 4.77, 25.83], [-1.7, 3.58, 25.83], [-1.72, 2.35, 27.49], [-3.39, 1.15, 27.55], [-3.41, 4.78, 29.3], [-1.71, 3.54, 29.12], [-8.45, 2.12, 7.62], [-0.0, 1.12, 7.1], [-0.0, 4.78, 8.92], [-8.45, 3.61, 8.94], [-8.45, 2.38, 10.64], [-10.14, 1.19, 10.62], [0.0, 0.0, 12.32], [-8.45, 3.59, 12.32], [-8.45, 2.39, 14.01], [0.0, 1.2, 14.01], [0.0, 0.0, 15.7], [-8.45, 3.59, 15.7], [-8.45, 2.39, 17.39], [0.0, 1.2, 17.39], [0.0, 4.78, 19.08], [-8.45, 3.59, 19.08], [-8.45, 2.39, 20.77], [0.0, 1.2, 20.77], [0.0, 0.0, 22.46], [-8.45, 3.59, 22.46], [-8.45, 2.39, 24.15], [0.0, 1.2, 24.15], [0.0, 4.78, 25.84], [-8.45, 3.6, 25.83], [-8.44, 2.42, 27.52], [-10.14, 1.23, 27.52], [-0.14, 0.03, 29.22], [-8.46, 3.75, 29.09], [-0.54, 2.92, 48.92], [-3.29, 0.49, 48.74], [-1.89, 4.05, 48.0], [-4.48, 1.75, 47.74], [-1.01, 0.73, 47.07], [-3.1, 3.0, 46.81], [-0.56, 3.01, 46.27], [-3.62, 0.75, 45.91], [-1.9, 1.78, 45.34], [-4.46, 4.01, 44.95], [-1.18, 0.17, 44.42], [-3.14, 2.69, 43.96], [-0.61, 2.68, 43.66], [-3.76, 0.14, 43.14], [-1.89, 4.0, 42.65], [-4.43, 1.81, 42.26], [-1.21, 0.87, 41.76], [-3.13, 3.12, 41.2], [-0.6, 3.12, 41.04], [-3.75, 0.87, 40.48], [-1.89, 1.81, 39.98], [-4.43, 4.0, 39.59], [-1.23, 0.14, 39.1], [-3.14, 2.67, 38.54], [-0.61, 2.67, 38.37], [-3.76, 0.14, 37.81], [-1.89, 4.0, 37.32], [-4.43, 1.81, 36.93], [-1.21, 0.87, 36.43], [-3.16, 3.11, 36.0], [-0.6, 3.15, 35.59], [-3.78, 0.93, 35.03], [-1.94, 1.81, 34.68], [-4.43, 3.96, 34.23], [-0.85, 0.75, 33.35], [-2.6, 3.39, 33.66], [-0.41, 3.25, 32.55], [-4.08, -0.02, 32.29], [-2.1, 4.12, 31.74], [-4.45, 1.43, 31.02], [-0.42, 0.65, 30.49], [-2.81, 2.28, 31.48], [-5.61, 2.92, 48.92], [-8.36, 0.49, 48.74], [-6.96, 4.05, 48.0], [-9.55, 1.75, 47.74], [-6.08, 0.73, 47.07], [-8.17, 3.0, 46.81], [-5.63, 3.01, 46.27], [-8.69, 0.75, 45.91], [-6.97, 1.78, 45.34], [-9.53, 4.01, 44.95], [-6.25, 0.17, 44.42], [-8.21, 2.69, 43.96], [-5.68, 2.68, 43.66], [-8.83, 0.14, 43.14], [-6.96, 4.0, 42.65], [-9.5, 1.81, 42.26], [-6.28, 0.87, 41.76], [-8.2, 3.12, 41.2], [-5.67, 3.12, 41.04], [-8.82, 0.87, 40.48], [-6.96, 1.81, 39.98], [-9.5, 4.0, 39.59], [-6.3, 0.14, 39.1], [-8.21, 2.67, 38.54], [-5.68, 2.67, 38.37], [-8.83, 0.14, 37.81], [-6.96, 4.0, 37.32], [-9.5, 1.81, 36.93], [-6.28, 0.87, 36.43], [-8.2, 3.12, 35.9], [-5.66, 3.11, 35.68], [-8.79, 0.87, 35.17], [-6.93, 1.77, 34.65], [-9.48, 4.08, 34.18], [-6.28, 0.08, 33.76], [-8.18, 2.71, 33.3], [-5.57, 2.53, 32.92], [-8.49, 0.24, 32.53], [-6.88, 3.89, 32.05], [-9.57, 1.72, 31.82], [-6.47, 0.59, 30.61], [-8.24, 2.82, 30.7]], "largest_force_eV_per_A": 0.054}, "notes_on_the_results": {"warnings": ["HfO₂'s bare levels, and so the dipole, are those of its partly filled plane, and may be far from a real surface's. So may the line-up, where the crystals hardly bond.", "The joined cell has rearranged, moving an atom of O in HfO₂ by 1.3 Å, and another search could end elsewhere."]}, "run_times": ["structure search with the learned potential PET-MAD and D3 (168 atoms): 298 s on 16 vCPUs (Intel Xeon).", "r²SCAN+rVV10 potentials and edges of a bulk crystal in our DFT code, 2 runs (2 to 12 atoms): 4 to 10 s each on 16 vCPUs (AMD EPYC, Intel Xeon).", "HSE06 band edges of a bulk crystal in our DFT code, 2 runs (2 to 12 atoms): 8 to 11 s each on 16 vCPUs (AMD EPYC, Intel Xeon).", "r²SCAN+rVV10 relaxation of a slab in our DFT code, 3 runs (84 to 168 atoms): 137 to 1,368 s each on 16 vCPUs (Intel Xeon).", "r²SCAN+rVV10 single point of a slab in our DFT code, 3 runs (84 to 168 atoms): 82 to 454 s each on 16 vCPUs (AMD EPYC, Intel Xeon)."]}